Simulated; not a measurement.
{"formula": "GdSbO4", "space_group": "P2_1/c", "property": "magnetic ordering temperature, exchange couplings and magnons", "method": {"name": "r²SCAN fit to collinear orders' energies, with a classical Monte Carlo", "program": "The DFT code and UppASD 6.0.2", "known_error": "Our tests had too few crystals with such spins to give its error."}, "notes": ["The couplings are from the energies of collinear orders, with the relaxed crystal held. 14 runs were made, in cells of up to 48 atoms. The k-meshes have 16 to 32 points.", "The Curie–Weiss temperature is much rougher than an ordering temperature, and can have the wrong sign where couplings compete.", "A coupling's neighbours are the number of such pairs that an atom of its first site has, on average.", "With the same couplings, quantum spins S would have mean-field and Curie–Weiss temperatures (S + 1)/S times as large as these classical ones.", "The model leaves out the spins' dipolar energy, which matters where they order at a few kelvin.", "The values leave out spin–orbit coupling.", "The remaining notes are on the crystal's structure and ground state.", "The gap in r²SCAN is typically 20 to 30% too narrow, by our tests.", "r²SCAN can choose the wrong magnetic order, or give one to a crystal that really has none."], "caution": "Some of these results are doubtful; see the notes after them.", "structure": {"cell": {"a": 7.632, "b": 5.408, "c": 7.549, "beta": 99.39}, "sites": [["Gd", "4e", 0.1466, 0.2252, 0.3937], ["Sb", "4e", 0.3372, 0.7314, 0.1957], ["O", "4e", 0.117, 0.5236, 0.1743], ["O", "4e", 0.176, 0.0046, 0.1239], ["O", "4e", 0.3311, 0.6286, 0.9417], ["O", "4e", 0.4363, 0.0912, 0.8034]], "relaxed_in": "r²SCAN", "starting_structure": "a guess, made by putting other elements into another crystal's structure, and relaxing or resizing it with learned potentials"}, "values": {"neel_temperature_K": null, "mean_field_temperature_K": 4.1, "curie_weiss_temperature_K": -6.0, "model_keeps_the_order": true, "magnon_bandwidth_meV": 0.35, "fastest_magnon_speed_km_per_s": 0.039, "mean_spins_with_what_they_induce_μB": {"Gd": 7.0}, "chief_couplings": [{"pair": "Gd–Gd", "distance_Å": 3.78, "neighbours": 2, "spins": "opposed", "J_meV": -0.46}, {"pair": "Gd–Gd", "distance_Å": 3.83, "neighbours": 1, "spins": "opposed", "J_meV": -0.35}, {"pair": "Gd–Gd", "distance_Å": 3.93, "neighbours": 2, "spins": "parallel", "J_meV": -0.13}, {"pair": "Gd–Gd", "distance_Å": 4.19, "neighbours": 1, "spins": "opposed", "J_meV": -0.02}, {"pair": "Gd–Gd", "distance_Å": 5.41, "neighbours": 2, "spins": "parallel", "J_meV": 0.01}]}, "ground_state": {"method": "r²SCAN", "program": "dft", "energy_above_hull_meV_per_atom": 0, "magnetic_order": "antiferromagnetic"}, "notes_on_the_results": {"notes": ["They are fitted to E = −Σ J e·e over pairs of unit vectors, so a positive J favours parallel spins. There are 7 couplings, out to 6.1 Å, which take in those of longer bonds. Of the couplings, 2 are too small to tell from none, and taken as none. The fit misses the energies by 0.00 meV per spin, where those energies span 1.3 meV per spin.", "All of one atom's couplings add up to: Gd +1.05 meV. In such a sum each counts as positive where it favours this order. In the model, parallel spins lie 1.3 meV per spin above this order, with the structure held.", "In the model this order is stable against every small turn, so no spiral, canting or other order lies lower.", "In a classical Monte Carlo (UppASD) it orders at 0.36 K, against 4.1 K in mean field. In two directions or three the order has next to no stiffness against a slow twist, since its couplings are weak there, or cancel. The Monte Carlo's figure then rests on what little holds the order together, and on the shape of the sample that was simulated, so it isn't given as a value. Whether and where the real crystal orders would also depend on quantum fluctuations and on the anisotropy, which is left out.", "The magnons are from linear spin-wave theory without anisotropy. The long waves' speed in the slowest direction couldn't be settled."]}, "run_times": {"this_property": ["r²SCAN single point, 3 runs (24 atoms, 32 k-points, spin-polarised): 48 to 81 s each on 4 vCPUs (Intel Xeon), summing to 3.4 min.", "r²SCAN single point, 11 runs (spin-polarised): from 21 s (24 atoms, 32 k-points) to 33 s (48 atoms, 16 k-points) on 16 vCPUs (Intel Xeon), summing to 4.8 min.", "UppASD, classical Heisenberg Monte Carlo temperature scan with the model's ground state and spin waves (4 spins and 16 couplings per cell, supercells of some thousands of spins): 21 s on 16 vCPUs (Intel Xeon).", "Together these used 96 vCPU-minutes."]}}